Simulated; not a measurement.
{"material": "Fm-3m Ni(111) on R-3m GeSb₂Te₄(0001)", "family": "metals on semiconductors and insulators", "design": {"substrate": "GeSb2Te4", "film": "Ni", "fit": 1}, "method": "One abrupt interface between two stoichiometric slabs in vacuum, at 0 K, with the film strained to the substrate. Indices are on the axes of each space group's standard setting. Each crystal was relaxed beforehand in r²SCAN+rVV10 in VASP. The learned potential PET-MAD ranked its faces and endings, and with D3 chose the arrangement, and but for magnetic metals and some other magnets set the film's thinning and inner displacements and each slab's far face, which DFT holds as they are. r²SCAN+rVV10 in our DFT code (PAW, 480 eV, dipole correction) relaxed up to 6 Å on each side of the interface, and the same atoms of each slab alone, for up to three pairs of endings. The values are those of the pair with the highest work of separation less the cost of its two cuts, which is the potential's less what the bare slabs gain in DFT. Band edges are those of the unstrained bulk crystals in HSE06, plus any spin–orbit shift, lined up by the atoms' potentials in each slab's middle, and followed to the interface along any field there. The spin–orbit shifts of GeSb₂Te₄ are HSE06's own, on that build. They're how far the whole zone's edges move, against the mean potential, when the coupling is turned on.", "check_against_measurements": {"summary": "The barriers were compared with published measurements on 249 pairs, whatever face was measured and with a pair's two barriers related by its measured gap, and were 0.45 eV off for electrons and 0.53 for holes (root mean square), with the largest misses on wide gaps. Their differences between two substrates under one metal beat predicting none, though for electrons only narrowly without the gaps of over 5 eV, but those between two metals on one substrate didn't: they were 0.44 eV off against 0.38, though 70% of those measured at 0.2 eV or more had the right sign. The works were compared with those of 62 pairs, mostly from liquid drops on ceramics or glass and then raised by 28% (the median by which the solid metals' calculated surface energies exceed their liquids' measured surface tensions), and were 0.76 J/m² too high on average, most of all on nitrides, SiC and diamond, and their differences were worse than predicting none (1.04 against 0.54 J/m²). The dipole is unchecked. Where two metals' barriers were calculated to differ by 0.65 eV or more, the measured difference was typically a third of that, so a ranking of metals is the calculation's, and may not hold in real contacts. The 25 electron barriers that were calculated at 0.6 eV or less, with 1.5 eV or more for holes, were 0.5 eV too low on average. About a fifth of the library was added after this comparison: most of its magnets, ordered alloys and semimetals, every crystal of over 24 atoms, and those with Pr, Nd or a noble gas. Eleven electron barriers with those metals, seven of them Cr's, were then 0.77 eV off, or 0.43 without Cr on BN, which was 2.2 eV too low. Three more were stopped unfinished.", "properties": {"electron barrier": {"bar": "missed, with an error in a change of substrate of 0.63 eV, against a bar of 0.40 and 1.31 for predicting no change", "least_change_taken_as_resolved": "0.65 eV"}, "hole barrier": {"bar": "missed, with an error in a change of substrate of 0.80 eV, against a bar of 0.40 and 1.71 for predicting no change", "least_change_taken_as_resolved": "0.8 eV"}}, "failed": {"a barrier's change between two metals on one substrate": "an error of 0.44 eV, against a bar of 0.40 and 0.38 for predicting no change", "work of separation": "an error in a change of 1.04 J/m², against a bar of 0.45 and 0.54 for predicting no change"}}, "known_limit": "Against measurements of liquid metals on crystals with a gap, this method's works of separation did worse than predicting no change. They are those of ideal, clean faces, and can be many times the measured ones, above all on diamond, SiC and nitrides. Our DFT code often warns that a k-mesh, which is shifted off Γ, lacks the crystal's symmetry. For 107 bulk crystals with that warning, the HSE06 gaps were within 0.1 eV of VASP's. Its effect on the slabs is untested.", "warnings": ["GeSb₂Te₄ is a small ordered cell, which stands for a crystal whose mixed atoms are usually disordered. Its gap and band edges may differ from a random one's by a few tenths of an eV.", "Nothing tests how far the two crystals would react in time, or whether this interface could be grown. Other faces, endings or oxygen contents can give very different values."], "caution": "Some of these results are doubtful; see the notes after them.", "substrate": {"formula": "GeSb2Te4", "space_group": "R-3m", "lattice_lengths_A": [4.26, 4.26, 41.25], "face": "(0001)", "cells_in_the_ending": 1, "outer_planes_before_relaxing": "Te, Sb at 1.7 Å", "on_the_relaxed_bare_face": "each element's outermost atom lies at a depth of 0.0 Å for Te, 1.7 Å for Sb and 5.4 Å for Ge", "hse06_gap_eV": 0.12, "r2scan_rvv10_gap_without_spin_orbit_coupling_eV": 0.31, "spin_orbit_coupling_included": true, "bare_ionisation_energy_eV": 4.61, "bare_electron_affinity_eV": 4.48}, "film": {"formula": "Ni", "space_group": "Fm-3m", "lattice_lengths_A": [3.469, 3.469, 3.469], "face": "(111)", "cells_in_the_ending": 1, "outer_planes_before_relaxing": "Ni, Ni at 2.0 Å", "note": "The lattice lengths are the unstrained crystal's, and the bare levels the strained film's.", "bare_work_function_eV": 4.97}, "fit": "3 cells of Ni(111) on 1 of GeSb₂Te₄(0001), with [11-2] along [1-210], in 15.7 Å² and 32 atoms; the film is strained by +0.3% and +0.3% in the plane and −0.3% along its normal", "values": {"electron_barrier_eV": -0.05, "hole_barrier_eV": 0.18, "work_of_separation_J_per_m2": 1.53, "shortest_distance_across_A": 2.57, "interface_dipole_eV": 0.54}, "standard_errors": {"electron_barrier_eV": 0.05, "hole_barrier_eV": 0.05, "interface_dipole_eV": 0.05}, "definitions": {"electron_barrier_eV": "The substrate's conduction edge less the Fermi level.", "hole_barrier_eV": "The Fermi level less the substrate's valence edge.", "work_of_separation_J_per_m2": "The energy to part the interface into two relaxed slabs, with the film still strained.", "shortest_distance_across_A": "The shortest distance between an atom of the substrate and one of the film.", "interface_dipole_eV": "How far joining raises the film's levels against the substrate's, from where a common vacuum level puts them.", "standard_errors": "Rough allowances for tied endings, a field in a slab, charge in r²SCAN's bands or a semimetal's gap on the k-mesh. They aren't statistical, and leave out the method's own error."}, "search": ["the learned potential PET-MAD, with D3's dispersion, relaxed 32 placings, and has a work of separation of 1.98 J/m² for this one", "GeSb₂Te₄ ends, before relaxing and in one cell of its face, in Te, Sb at 1.7 Å", "in the search, ferromagnetic Ni kept its bulk's structure throughout"], "other_endings": [], "bonding": "shortest distance across 2.57 Å (Ni–Te, the film's atom first); contacts within 1.17 times their covalent radii and 0.7 Å of both atoms' shortest: Ni–Te 19.1 per nm² at 2.57–2.58 Å", "structure": {"cell_A": [[4.26, 0.0, 0.0], [-2.13, 3.689, 0.0], [0.0, 0.0, 50.4]], "symbols": "Te Sb Te Ge Te Sb Te Te Sb Te Ge Te Sb Te Ni Ni Ni Ni Ni Ni Ni Ni Ni Ni Ni Ni Ni Ni Ni Ni Ni Ni", "substrate_atoms": 14, "positions_from_the_learned_potential_A": [[0.0, 2.46, 6.88], [2.14, 1.23, 8.58], [0.0, 0.0, 10.59], [-0.0, 2.46, 12.25], [2.13, 1.23, 13.94], [2.13, 3.69, 15.95], [-0.0, 2.46, 17.65], [2.13, 1.23, 20.6], [0.0, 0.0, 22.3], [0.0, 2.46, 24.31], [2.13, 1.23, 26.0], [4.26, 0.0, 27.68], [0.0, 2.46, 29.62], [2.13, 1.23, 31.45], [-0.7, 1.23, 43.52], [-2.12, 3.69, 41.52], [0.72, 1.23, 39.52], [-0.7, 1.23, 37.53], [-2.12, 3.69, 35.53], [0.72, 1.23, 33.53], [1.43, 2.46, 43.52], [2.14, 1.23, 41.52], [-1.41, 2.46, 39.52], [1.43, 2.46, 37.53], [2.14, 1.23, 35.53], [-1.41, 2.46, 33.53], [-0.7, 3.69, 43.52], [0.01, 2.46, 41.52], [0.72, 3.69, 39.52], [-0.7, 3.69, 37.53], [0.01, 2.46, 35.53], [0.72, 3.69, 33.53]], "relaxed_positions_A": [[0.0, 2.46, 6.88], [2.14, 1.23, 8.58], [0.0, 0.0, 10.59], [0.0, 2.46, 12.25], [2.13, 1.23, 13.94], [2.13, 3.69, 15.95], [0.0, 2.46, 17.65], [2.13, 1.23, 20.6], [0.0, 0.0, 22.3], [0.0, 2.46, 24.31], [2.13, 1.23, 26.0], [4.28, -0.01, 27.67], [-0.01, 2.46, 29.65], [2.16, 1.22, 31.48], [-0.69, 1.25, 43.59], [-2.11, 3.71, 41.59], [0.73, 1.25, 39.59], [-0.69, 1.24, 37.6], [-2.12, 3.69, 35.6], [0.71, 1.22, 33.62], [1.44, 2.48, 43.59], [2.15, 1.25, 41.59], [-1.4, 2.48, 39.59], [1.44, 2.47, 37.6], [2.14, 1.23, 35.62], [-1.41, 2.47, 33.62], [-0.69, 3.71, 43.59], [0.02, 2.48, 41.59], [0.73, 3.71, 39.59], [-0.69, 3.7, 37.6], [0.01, 2.46, 35.6], [0.73, 3.67, 33.62]], "largest_force_eV_per_A": 0.025}, "notes_on_the_results": {"warnings": ["Spin–orbit coupling may close or invert GeSb₂Te₄'s gap, so its edges may be out by a few tenths of an eV.", "A negative barrier's size isn't reliable, since the edges were corrected after the charge had settled, and the k-mesh misses the band's extremum. It means that there is little or no barrier, and that the other is about the gap.", "The comparison with measurements had no search of the whole zone, and took every spin–orbit shift from r²SCAN, so it doesn't test how the edges of GeSb₂Te₄ are found here."]}, "run_times": ["structure search with the learned potential PET-MAD and D3 (32 atoms): 83 s on 16 vCPUs (Intel Xeon).", "r²SCAN+rVV10 potentials and edges of a bulk crystal in our DFT code (7 atoms): 18 s on 16 vCPUs (Intel Xeon).", "HSE06 band edges of a bulk crystal in our DFT code (7 atoms): 31 s on 16 vCPUs (AMD EPYC).", "r²SCAN+rVV10 relaxation of a slab in our DFT code, 3 runs (14 to 32 atoms): 75 to 276 s each on 16 vCPUs (Intel Xeon).", "r²SCAN+rVV10 single point of a slab in our DFT code, 3 runs (14 to 32 atoms): 36 to 471 s each on 16 vCPUs (Intel Xeon).", "HSE06 band edges of GeSb₂Te₄, at listed points and over the zone, in our DFT code (7 atoms): 35 s on 16 vCPUs (Intel Xeon).", "HSE06 band edges of GeSb₂Te₄ over the zone, without and with spin–orbit coupling, each started from r²SCAN, in our DFT code (7 atoms): 131 s on 16 vCPUs (Intel Xeon)."]}